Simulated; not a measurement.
{"material": "P6₃/mmc Zr(10-11) on C2/c Y₂SiO₅(11-1)", "family": "metals on semiconductors and insulators", "design": {"substrate": "Y2SiO5", "film": "Zr", "fit": 1}, "method": "One abrupt interface between two stoichiometric slabs in vacuum, at 0 K, with the film strained to the substrate. Indices are on the axes of each space group's standard setting. Each crystal was relaxed beforehand in r²SCAN+rVV10 in VASP. The learned potential PET-MAD ranked its faces and endings, and with D3 chose the arrangement, and but for magnetic metals and some other magnets set the film's thinning and inner displacements and each slab's far face, which DFT holds as they are. r²SCAN+rVV10 in our DFT code (PAW, 480 eV, dipole correction) relaxed up to 6 Å on each side of the interface, and the same atoms of each slab alone, for up to three pairs of endings. The values are those of the pair with the highest work of separation less the cost of its two cuts, which is the potential's less what the bare slabs gain in DFT. Band edges are those of the unstrained bulk crystals in HSE06, plus any spin–orbit shift from r²SCAN in VASP, lined up by the atoms' potentials in each slab's middle, and followed to the interface along any field there.", "check_against_measurements": {"summary": "The barriers were compared with published measurements on 249 pairs, whatever face was measured and with a pair's two barriers related by its measured gap, and were 0.45 eV off for electrons and 0.53 for holes (root mean square), with the largest misses on wide gaps. Their differences between two substrates under one metal beat predicting none, though for electrons only narrowly without the gaps of over 5 eV, but those between two metals on one substrate didn't: they were 0.44 eV off against 0.38, though 70% of those measured at 0.2 eV or more had the right sign. The works were compared with those of 62 pairs, mostly from liquid drops on ceramics or glass and then raised by 28% (the median by which the solid metals' calculated surface energies exceed their liquids' measured surface tensions), and were 0.76 J/m² too high on average, most of all on nitrides, SiC and diamond, and their differences were worse than predicting none (1.04 against 0.54 J/m²). The dipole is unchecked. Where two metals' barriers were calculated to differ by 0.65 eV or more, the measured difference was typically a third of that, so a ranking of metals is the calculation's, and may not hold in real contacts. The 25 electron barriers that were calculated at 0.6 eV or less, with 1.5 eV or more for holes, were 0.5 eV too low on average. About a fifth of the library was added after this comparison: most of its magnets, ordered alloys and semimetals, every crystal of over 24 atoms, and those with Pr, Nd or a noble gas. Eleven electron barriers with those metals, seven of them Cr's, were then 0.77 eV off, or 0.43 without Cr on BN, which was 2.2 eV too low. Three more were stopped unfinished.", "properties": {"electron barrier": {"bar": "missed, with an error in a change of substrate of 0.63 eV, against a bar of 0.40 and 1.31 for predicting no change", "least_change_taken_as_resolved": "0.65 eV"}, "hole barrier": {"bar": "missed, with an error in a change of substrate of 0.80 eV, against a bar of 0.40 and 1.71 for predicting no change", "least_change_taken_as_resolved": "0.8 eV"}}, "failed": {"a barrier's change between two metals on one substrate": "an error of 0.44 eV, against a bar of 0.40 and 0.38 for predicting no change", "work of separation": "an error in a change of 1.04 J/m², against a bar of 0.45 and 0.54 for predicting no change"}}, "known_limit": "Against measurements of liquid metals on crystals with a gap, this method's works of separation did worse than predicting no change. They are those of ideal, clean faces, and can be many times the measured ones, above all on diamond, SiC and nitrides. Our DFT code often warns that a k-mesh, which is shifted off Γ, lacks the crystal's symmetry. For 107 bulk crystals with that warning, the HSE06 gaps were within 0.1 eV of VASP's. Its effect on the slabs is untested.", "warnings": ["Only those faces of Y₂SiO₅ that have small cells were tried, so it may have one of lower energy.", "Nothing tests how far the two crystals would react in time, or whether this interface could be grown. Other faces, endings or oxygen contents can give very different values."], "caution": "Some of these results are doubtful; see the notes after them.", "substrate": {"formula": "Y2SiO5", "space_group": "C2/c", "lattice_lengths_A": [14.412, 6.704, 10.377], "face": "(11-1)", "cells_in_the_ending": 1, "outer_planes_before_relaxing": "YO₂, YSiO₃ at 0.9 Å, Y₂O at 1.6 Å, O₂ at 2.1 Å (the cut goes through a plane of YO₃, and leaves it partly filled, with YO₂)", "on_the_relaxed_bare_face": "each element's outermost atom lies at a depth of 0.0 Å for O, 0.3 Å for Y and 1.0 Å for Si", "hse06_gap_eV": 6.56, "r2scan_rvv10_gap_without_spin_orbit_coupling_eV": 5.42, "spin_orbit_coupling_included": true, "bare_ionisation_energy_eV": 6.91, "bare_electron_affinity_eV": 0.35}, "film": {"formula": "Zr", "space_group": "P6_3/mmc", "lattice_lengths_A": [3.236, 3.236, 5.14], "face": "(10-11)", "cells_in_the_ending": 1, "outer_planes_before_relaxing": "Zr, Zr at 0.4 Å, Zr at 2.5 Å, Zr at 2.9 Å", "note": "The lattice lengths are the unstrained crystal's, and the bare levels the strained film's.", "bare_work_function_eV": 3.9}, "fit": "8 cells of Zr(10-11) on 2 of Y₂SiO₅(11-1), with [11-2-3] along [011], in 151.7 Å² and 336 atoms; the film is strained by +2.4% and −2.2% in the plane and −0.1% along its normal", "values": {"electron_barrier_eV": 1.46, "hole_barrier_eV": 5.1, "work_of_separation_J_per_m2": 1.64, "shortest_distance_across_A": 2.02, "interface_dipole_eV": 2.09}, "standard_errors": {}, "definitions": {"electron_barrier_eV": "The substrate's conduction edge less the Fermi level.", "hole_barrier_eV": "The Fermi level less the substrate's valence edge.", "work_of_separation_J_per_m2": "The energy to part the interface into two relaxed slabs, with the film still strained.", "shortest_distance_across_A": "The shortest distance between an atom of the substrate and one of the film.", "interface_dipole_eV": "How far joining raises the film's levels against the substrate's, from where a common vacuum level puts them."}, "search": ["the learned potential PET-MAD, with D3's dispersion, relaxed 32 placings, and has a work of separation of 1.78 J/m² for this one", "Y₂SiO₅ ends, before relaxing and in one cell of its face, in YO₂, YSiO₃ at 0.9 Å, Y₂O at 1.6 Å, O₂ at 2.1 Å (the cut goes through a plane of YO₃, and leaves it partly filled, with YO₂)", "Zr ends, before relaxing and in one cell of its face, in Zr, Zr at 0.4 Å, Zr at 2.5 Å, Zr at 2.9 Å"], "other_endings": [], "bonding": "shortest distance across 2.02 Å (Zr–O, the film's atom first); contacts within 1.17 times their covalent radii and 0.7 Å of both atoms' shortest: Zr–O 7.9 per nm² at 2.02–2.57 Å, Zr–Y 4.6 per nm² at 3.08–3.96 Å", "structure": {"cell_A": [[7.843, 9.545, 0.0], [-8.052, 9.545, 0.0], [0.0, 0.0, 48.0]], "symbols": "O O Y O O Y O Si O Y Y O O O Si O O Si O O O Y Y O Si O Y O O Y O O O O Y O O Y O Si O Y Y O O O Si O O Si O O O Y Y O Si O Y O O Y O O O O Y O O Y O Si O Y Y O O O Si O O Si O O O Y Y O Si O Y O O Y O O O O Y O O Y O Si O Y Y O O O Si O O Si O O O Y Y O Si O Y O O Y O O O O Y O O Y O Si O Y Y O O O Si O O Si O O O Y Y O Si O Y O O Y O O O O Y O O Y O Si O Y Y O O O Si O O Si O O O Y Y O Si O Y O O Y O O O O Y O O Y O Si O Y Y O O O Si O O Si O O O Y Y O Si O Y O O Y O O O O Y O O Y O Si O Y Y O O O Si O O Si O O O Y Y O Si O Y O O Y O O Zr Zr Zr Zr Zr Zr Zr Zr Zr Zr Zr Zr Zr Zr Zr Zr Zr Zr Zr Zr Zr Zr Zr Zr Zr Zr Zr Zr Zr Zr Zr Zr Zr Zr Zr Zr Zr Zr Zr Zr Zr Zr Zr Zr Zr Zr Zr Zr Zr Zr Zr Zr Zr Zr Zr Zr Zr Zr Zr Zr Zr Zr Zr Zr Zr Zr Zr Zr Zr Zr Zr Zr Zr Zr Zr Zr Zr Zr Zr Zr", "substrate_atoms": 256, "positions_from_the_learned_potential_A": [[3.55, 8.67, 7.18], [0.92, 3.66, 7.35], [4.08, 6.62, 7.5], [0.16, 1.09, 8.28], [-5.43, 11.06, 7.96], [1.41, 8.83, 8.05], [-2.6, 14.47, 7.98], [1.23, 2.33, 8.2], [2.19, 6.56, 8.39], [-3.66, 10.09, 8.76], [0.46, 5.21, 8.82], [-0.52, 17.05, 8.82], [4.87, 7.45, 9.33], [-2.72, 12.05, 9.33], [-2.75, 13.68, 9.38], [1.17, 2.96, 9.75], [2.55, 8.98, 9.88], [6.35, 7.93, 9.87], [6.09, 9.52, 10.09], [-1.35, 13.97, 10.24], [-4.05, 14.2, 10.22], [3.17, 6.75, 10.74], [-0.83, 11.52, 10.64], [1.36, 5.56, 10.9], [-5.76, 9.6, 11.36], [-1.5, 16.83, 11.34], [2.39, 3.55, 11.48], [-7.34, 9.86, 11.53], [-4.88, 10.95, 11.53], [-0.57, 14.94, 12.15], [2.82, 8.43, 12.29], [0.4, 3.33, 12.42], [-1.77, 11.02, 12.65], [3.73, 5.92, 12.81], [7.01, 8.9, 12.89], [-4.55, 12.92, 13.5], [-2.11, 14.02, 13.5], [-3.77, 10.78, 13.53], [0.18, 7.06, 13.61], [-3.69, 14.28, 13.74], [5.17, 8.8, 14.1], [-0.71, 12.35, 14.3], [3.34, 7.6, 14.35], [-5.45, 9.74, 14.66], [-0.2, 9.87, 14.82], [0.32, 4.82, 15.01], [0.21, 6.44, 15.12], [4.05, 5.29, 15.26], [-2.6, 11.42, 15.38], [-6.71, 10.27, 15.52], [1.23, 2.35, 15.62], [1.64, 6.84, 15.81], [-1.16, 16.51, 15.97], [6.05, 9.11, 16.28], [2.15, 4.36, 16.34], [4.22, 7.9, 16.53], [-2.92, 11.97, 16.89], [-6.68, 9.65, 17.02], [-2.83, 15.47, 17.1], [-4.49, 12.23, 17.13], [-2.06, 13.33, 17.13], [2.38, 7.8, 17.74], [-2.28, 10.79, 17.82], [3.21, 5.69, 17.98], [1.16, 3.86, 18.24], [6.56, 8.31, 18.4], [-6.06, 11.29, 18.48], [-1.72, 15.31, 19.09], [0.82, 6.86, 19.09], [-0.95, 13.17, 19.12], [3.01, 9.44, 19.2], [-0.86, 16.67, 19.33], [0.16, 1.64, 19.7], [2.22, 5.19, 19.89], [-1.78, 9.98, 19.94], [-2.62, 12.13, 20.25], [-5.32, 12.26, 20.41], [3.15, 7.2, 20.6], [3.04, 8.83, 20.71], [-1.18, 17.22, 20.85], [0.33, 4.26, 20.97], [-3.88, 12.65, 21.11], [-4.0, 14.28, 21.21], [4.47, 9.22, 21.4], [1.77, 9.35, 21.56], [1.03, 1.95, 21.87], [4.98, 6.75, 21.93], [-0.9, 10.29, 22.12], [0.01, 4.81, 22.48], [-3.86, 12.04, 22.61], [0.1, 8.31, 22.7], [-1.67, 14.62, 22.72], [0.87, 6.17, 22.73], [-2.74, 10.19, 23.33], [0.65, 3.63, 23.41], [6.04, 8.07, 23.57], [3.91, 6.22, 23.87], [-6.43, 10.69, 23.98], [-3.26, 13.66, 24.01], [1.23, 8.06, 24.69], [3.64, 9.25, 24.73], [1.96, 5.98, 24.8], [-2.26, 11.74, 24.83], [2.05, 9.44, 24.97], [2.98, 3.96, 25.43], [5.06, 7.56, 25.44], [1.12, 2.77, 25.42], [0.35, 4.83, 26.13], [-2.4, 14.72, 25.79], [-1.77, 9.57, 26.41], [-2.0, 11.18, 26.33], [-6.16, 10.15, 26.45], [3.3, 6.67, 26.77], [-1.1, 15.11, 26.71], [-1.17, 16.72, 26.74], [-0.63, 11.91, 26.8], [-3.24, 11.7, 27.25], [-3.91, 13.87, 27.4], [-0.2, 18.58, 27.55], [2.39, 3.33, 28.45], [3.02, 7.06, 28.35], [-1.58, 14.44, 28.15], [-4.88, 10.71, 28.35], [1.41, 7.09, 28.66], [3.57, 8.54, 28.79], [0.26, 3.01, 28.85], [3.74, 5.78, 29.14], [-7.02, 10.45, 28.98], [-4.4, 8.67, 7.18], [0.82, 13.21, 7.35], [-3.86, 6.62, 7.5], [0.05, 10.64, 8.28], [2.51, 11.06, 7.96], [-6.54, 8.83, 8.05], [-2.5, 4.92, 7.98], [1.13, 11.87, 8.2], [2.09, 16.1, 8.39], [4.29, 10.09, 8.76], [0.36, 14.76, 8.82], [-0.42, 7.51, 8.82], [-3.08, 7.45, 9.33], [5.22, 12.05, 9.33], [-2.64, 4.13, 9.38], [1.07, 12.5, 9.75], [-5.4, 8.98, 9.88], [-1.59, 7.93, 9.87], [-1.85, 9.52, 10.09], [-1.24, 4.43, 10.24], [3.89, 14.2, 10.22], [-4.78, 6.75, 10.74], [-0.73, 1.97, 10.64], [1.25, 15.1, 10.9], [2.18, 9.6, 11.36], [-1.39, 7.28, 11.34], [2.28, 13.1, 11.48], [0.61, 9.86, 11.53], [3.07, 10.95, 11.53], [-0.47, 5.4, 12.15], [-5.12, 8.43, 12.29], [0.3, 12.87, 12.42], [6.18, 11.02, 12.65], [-4.22, 5.92, 12.81], [-0.94, 8.9, 12.89], [3.4, 12.92, 13.5], [-2.01, 4.47, 13.5], [4.17, 10.78, 13.53], [0.08, 16.6, 13.61], [-3.58, 4.74, 13.74], [-2.77, 8.8, 14.1], [-0.61, 2.8, 14.3], [-4.6, 7.6, 14.35], [2.5, 9.74, 14.66], [-0.1, 0.33, 14.82], [0.22, 14.36, 15.01], [0.1, 15.99, 15.12], [-3.9, 5.29, 15.26], [5.34, 11.42, 15.38], [1.24, 10.27, 15.52], [1.12, 11.89, 15.62], [1.54, 16.38, 15.81], [-1.05, 6.97, 15.97], [-1.9, 9.11, 16.28], [2.05, 13.9, 16.34], [-3.73, 7.9, 16.53], [5.03, 11.97, 16.89], [1.26, 9.65, 17.02], [-2.73, 5.93, 17.1], [3.45, 12.23, 17.13], [-1.96, 3.79, 17.13], [-5.57, 7.8, 17.74], [5.66, 10.79, 17.82], [-4.73, 5.69, 17.98], [1.06, 13.41, 18.24], [-1.39, 8.31, 18.4], [1.89, 11.29, 18.48], [-1.61, 5.76, 19.09], [0.71, 16.4, 19.09], [-0.84, 3.62, 19.12], [-4.94, 9.44, 19.2], [-0.76, 7.12, 19.33], [0.05, 11.19, 19.7], [2.12, 14.73, 19.89], [6.17, 9.98, 19.94], [5.33, 12.13, 20.25], [2.63, 12.26, 20.41], [-4.8, 7.2, 20.6], [-4.91, 8.83, 20.71], [-1.07, 7.67, 20.85], [0.22, 13.81, 20.97], [4.06, 12.65, 21.11], [-3.89, 4.73, 21.21], [-3.48, 9.22, 21.4], [-6.17, 9.35, 21.56], [0.93, 11.49, 21.87], [-2.97, 6.75, 21.93], [7.05, 10.29, 22.12], [-0.09, 14.36, 22.48], [4.09, 12.04, 22.61], [-0.01, 17.86, 22.7], [-1.56, 5.07, 22.72], [0.77, 15.72, 22.73], [5.21, 10.19, 23.33], [0.54, 13.17, 23.41], [-1.91, 8.07, 23.57], [-3.95, 6.27, 23.87], [1.41, 10.63, 24.07], [-3.12, 4.14, 24.03], [-6.72, 8.19, 24.73], [-4.24, 9.26, 24.78], [1.9, 15.62, 24.75], [5.8, 11.8, 24.84], [-5.82, 9.53, 24.96], [2.91, 13.65, 25.3], [-2.81, 7.57, 25.47], [1.1, 12.39, 25.47], [0.3, 14.55, 26.14], [-2.35, 5.07, 25.97], [5.96, 9.57, 26.32], [5.89, 11.19, 26.35], [1.71, 9.83, 26.53], [-4.73, 6.88, 26.58], [-1.0, 5.39, 26.85], [-1.05, 7.01, 26.86], [-0.48, 2.05, 26.94], [4.67, 11.76, 27.26], [3.82, 13.86, 27.37], [-0.02, 8.73, 27.74], [2.03, 12.64, 27.63], [-5.1, 7.23, 28.14], [-1.27, 4.71, 28.32], [2.91, 10.7, 28.23], [1.13, 16.88, 28.39], [-4.4, 8.57, 28.72], [0.09, 12.87, 28.64], [-4.56, 5.86, 28.86], [0.65, 10.52, 28.83], [-5.63, 10.13, 40.82], [-4.15, 13.03, 40.44], [1.47, 2.32, 38.56], [2.93, 5.16, 38.07], [-4.42, 12.46, 36.04], [-7.02, 10.56, 35.64], [2.55, 4.73, 33.63], [-5.03, 11.2, 32.99], [-7.31, 10.01, 30.98], [2.95, 3.9, 30.6], [-1.7, 14.9, 40.82], [-0.23, 17.8, 40.44], [5.39, 7.09, 38.56], [6.86, 9.93, 38.07], [-0.5, 17.23, 36.04], [-3.09, 15.33, 35.64], [6.64, 9.7, 33.58], [-1.03, 16.07, 33.18], [-2.33, 14.9, 30.3], [6.16, 8.35, 30.97], [3.35, 6.55, 40.82], [4.83, 9.45, 40.44], [2.4, 8.29, 38.56], [3.86, 11.12, 38.07], [4.56, 8.88, 36.04], [1.96, 6.98, 35.64], [3.64, 10.56, 33.68], [4.03, 7.17, 32.93], [1.18, 6.53, 30.83], [3.34, 9.21, 30.96], [-0.57, 1.77, 40.82], [0.91, 4.68, 40.44], [-1.53, 3.51, 38.56], [-0.06, 6.35, 38.07], [0.63, 4.11, 36.04], [5.89, 11.75, 35.64], [-0.34, 5.94, 33.61], [0.23, 3.13, 32.44], [5.57, 11.41, 31.18], [-1.47, 5.01, 30.58], [0.36, 7.74, 40.82], [1.84, 10.65, 40.44], [-0.6, 9.48, 38.56], [0.87, 12.32, 38.07], [1.56, 10.07, 36.04], [-1.03, 8.17, 35.64], [0.62, 11.74, 33.75], [1.16, 8.6, 33.19], [-1.34, 7.88, 31.44], [0.37, 10.42, 30.82], [4.28, 12.51, 40.82], [-2.09, 5.87, 40.44], [3.32, 14.25, 38.56], [-3.05, 7.55, 38.07], [-2.36, 5.3, 36.04], [2.89, 12.95, 35.64], [-3.32, 7.13, 33.63], [-2.83, 4.0, 33.25], [2.7, 12.36, 31.47], [-4.25, 5.8, 30.97], [-2.63, 8.93, 40.82], [-1.16, 11.84, 40.44], [-3.59, 10.67, 38.56], [-2.12, 13.51, 38.07], [-1.43, 11.27, 36.04], [-4.02, 9.37, 35.64], [-2.62, 13.28, 33.46], [-2.04, 10.12, 33.27], [-4.15, 8.87, 31.03], [-2.63, 11.75, 30.89], [1.29, 13.71, 40.82], [-5.08, 7.07, 40.44], [0.33, 15.44, 38.56], [-6.05, 8.74, 38.07], [-5.35, 6.49, 36.04], [-0.1, 14.14, 35.64], [-6.26, 8.29, 33.41], [1.97, 14.78, 33.35], [-0.14, 13.47, 31.66], [0.63, 16.36, 30.48]], "relaxed_positions_A": [[3.55, 8.67, 7.18], [0.92, 3.66, 7.35], [4.08, 6.62, 7.5], [0.16, 1.09, 8.28], [-5.43, 11.06, 7.96], [1.41, 8.83, 8.05], [-2.6, 14.47, 7.98], [1.23, 2.33, 8.2], [2.19, 6.56, 8.39], [-3.66, 10.09, 8.76], [0.46, 5.21, 8.82], [-0.52, 17.05, 8.82], [4.87, 7.45, 9.33], [-2.72, 12.05, 9.33], [-2.75, 13.68, 9.38], [1.17, 2.96, 9.75], [2.55, 8.98, 9.88], [6.35, 7.93, 9.87], [6.09, 9.52, 10.09], [-1.35, 13.97, 10.24], [-4.05, 14.2, 10.22], [3.17, 6.75, 10.74], [-0.83, 11.52, 10.64], [1.36, 5.56, 10.9], [-5.76, 9.6, 11.36], [-1.5, 16.83, 11.34], [2.39, 3.55, 11.48], [-7.34, 9.86, 11.53], [-4.88, 10.95, 11.53], [-0.57, 14.94, 12.15], [2.82, 8.43, 12.29], [0.4, 3.33, 12.42], [-1.77, 11.02, 12.65], [3.73, 5.92, 12.81], [7.01, 8.9, 12.89], [-4.55, 12.92, 13.5], [-2.11, 14.02, 13.5], [-3.77, 10.78, 13.53], [0.18, 7.06, 13.61], [-3.69, 14.28, 13.74], [5.17, 8.8, 14.1], [-0.71, 12.35, 14.3], [3.34, 7.6, 14.35], [-5.45, 9.74, 14.66], [-0.2, 9.87, 14.82], [0.32, 4.82, 15.01], [0.21, 6.44, 15.12], [4.05, 5.29, 15.26], [-2.6, 11.42, 15.38], [-6.71, 10.27, 15.52], [1.23, 2.35, 15.62], [1.64, 6.84, 15.81], [-1.16, 16.51, 15.97], [6.05, 9.11, 16.28], [2.15, 4.36, 16.34], [4.22, 7.9, 16.53], [-2.92, 11.97, 16.89], [-6.68, 9.65, 17.02], [-2.83, 15.47, 17.1], [-4.49, 12.23, 17.13], [-2.06, 13.33, 17.13], [2.38, 7.8, 17.74], [-2.28, 10.79, 17.82], [3.21, 5.69, 17.98], [1.16, 3.86, 18.24], [6.56, 8.31, 18.4], [-6.06, 11.29, 18.48], [-1.72, 15.31, 19.09], [0.82, 6.86, 19.09], [-0.95, 13.17, 19.12], [3.01, 9.44, 19.2], [-0.86, 16.67, 19.33], [0.16, 1.64, 19.7], [2.22, 5.19, 19.89], [-1.78, 9.98, 19.94], [-2.62, 12.13, 20.25], [-5.32, 12.26, 20.41], [3.15, 7.2, 20.6], [3.04, 8.83, 20.71], [-1.18, 17.22, 20.85], [0.33, 4.26, 20.97], [-3.88, 12.65, 21.11], [-4.0, 14.28, 21.21], [4.47, 9.22, 21.4], [1.77, 9.35, 21.56], [1.03, 1.95, 21.87], [4.98, 6.75, 21.93], [-0.9, 10.29, 22.12], [0.01, 4.81, 22.48], [-3.86, 12.04, 22.61], [0.1, 8.31, 22.7], [-1.67, 14.62, 22.72], [0.87, 6.17, 22.73], [-2.74, 10.19, 23.33], [0.65, 3.63, 23.41], [6.04, 8.07, 23.57], [3.91, 6.24, 23.83], [-6.45, 10.7, 23.96], [-3.27, 13.67, 24.05], [1.23, 8.09, 24.65], [3.63, 9.26, 24.69], [1.96, 6.0, 24.83], [-2.21, 11.77, 24.77], [2.05, 9.46, 24.94], [2.98, 4.0, 25.41], [5.05, 7.58, 25.45], [1.14, 2.78, 25.44], [0.36, 4.85, 26.1], [-2.43, 14.75, 25.78], [-1.83, 9.58, 26.35], [-2.02, 11.2, 26.3], [-6.14, 10.17, 26.43], [3.25, 6.73, 26.73], [-1.12, 15.12, 26.72], [-1.16, 16.73, 26.71], [-0.64, 11.87, 26.82], [-3.29, 11.75, 27.15], [-3.93, 13.89, 27.44], [-0.27, 18.59, 27.63], [2.35, 3.33, 28.41], [2.98, 7.13, 28.31], [-1.62, 14.46, 28.14], [-4.86, 10.74, 28.37], [1.38, 7.17, 28.64], [3.56, 8.59, 28.76], [0.23, 2.97, 28.83], [3.69, 5.85, 29.11], [-6.98, 10.43, 29.0], [-4.4, 8.67, 7.18], [0.82, 13.21, 7.35], [-3.86, 6.62, 7.5], [0.05, 10.64, 8.28], [2.51, 11.06, 7.96], [-6.54, 8.83, 8.05], [-2.5, 4.92, 7.98], [1.13, 11.87, 8.2], [2.09, 16.1, 8.39], [4.29, 10.09, 8.76], [0.36, 14.76, 8.82], [-0.42, 7.51, 8.82], [-3.08, 7.45, 9.33], [5.22, 12.05, 9.33], [-2.64, 4.13, 9.38], [1.07, 12.5, 9.75], [-5.4, 8.98, 9.88], [-1.59, 7.93, 9.87], [-1.85, 9.52, 10.09], [-1.24, 4.43, 10.24], [3.89, 14.2, 10.22], [-4.78, 6.75, 10.74], [-0.73, 1.97, 10.64], [1.25, 15.1, 10.9], [2.18, 9.6, 11.36], [-1.39, 7.28, 11.34], [2.28, 13.1, 11.48], [0.61, 9.86, 11.53], [3.07, 10.95, 11.53], [-0.47, 5.4, 12.15], [-5.12, 8.43, 12.29], [0.3, 12.87, 12.42], [6.18, 11.02, 12.65], [-4.22, 5.92, 12.81], [-0.94, 8.9, 12.89], [3.4, 12.92, 13.5], [-2.01, 4.47, 13.5], [4.17, 10.78, 13.53], [0.08, 16.6, 13.61], [-3.58, 4.74, 13.74], [-2.77, 8.8, 14.1], [-0.61, 2.8, 14.3], [-4.6, 7.6, 14.35], [2.5, 9.74, 14.66], [-0.1, 0.33, 14.82], [0.22, 14.36, 15.01], [0.1, 15.99, 15.12], [-3.9, 5.29, 15.26], [5.34, 11.42, 15.38], [1.24, 10.27, 15.52], [1.12, 11.89, 15.62], [1.54, 16.38, 15.81], [-1.05, 6.97, 15.97], [-1.9, 9.11, 16.28], [2.05, 13.9, 16.34], [-3.73, 7.9, 16.53], [5.03, 11.97, 16.89], [1.26, 9.65, 17.02], [-2.73, 5.93, 17.1], [3.45, 12.23, 17.13], [-1.96, 3.79, 17.13], [-5.57, 7.8, 17.74], [5.66, 10.79, 17.82], [-4.73, 5.69, 17.98], [1.06, 13.41, 18.24], [-1.39, 8.31, 18.4], [1.89, 11.29, 18.48], [-1.61, 5.76, 19.09], [0.71, 16.4, 19.09], [-0.84, 3.62, 19.12], [-4.94, 9.44, 19.2], [-0.76, 7.12, 19.33], [0.05, 11.19, 19.7], [2.12, 14.73, 19.89], [6.17, 9.98, 19.94], [5.33, 12.13, 20.25], [2.63, 12.26, 20.41], [-4.8, 7.2, 20.6], [-4.91, 8.83, 20.71], [-1.07, 7.67, 20.85], [0.22, 13.81, 20.97], [4.06, 12.65, 21.11], [-3.89, 4.73, 21.21], [-3.48, 9.22, 21.4], [-6.17, 9.35, 21.56], [0.93, 11.49, 21.87], [-2.97, 6.75, 21.93], [7.05, 10.29, 22.12], [-0.09, 14.36, 22.48], [4.09, 12.04, 22.61], [-0.01, 17.86, 22.7], [-1.56, 5.07, 22.72], [0.77, 15.72, 22.73], [5.21, 10.19, 23.33], [0.54, 13.17, 23.41], [-1.91, 8.07, 23.57], [-3.96, 6.27, 23.84], [1.41, 10.66, 24.02], [-3.12, 4.14, 24.07], [-6.71, 8.19, 24.68], [-4.25, 9.26, 24.73], [1.89, 15.62, 24.78], [5.86, 11.81, 24.78], [-5.82, 9.54, 24.95], [2.9, 13.66, 25.29], [-2.81, 7.58, 25.49], [1.09, 12.37, 25.5], [0.28, 14.54, 26.14], [-2.35, 5.1, 25.98], [5.94, 9.58, 26.25], [5.89, 11.2, 26.29], [1.7, 9.91, 26.48], [-4.73, 6.89, 26.56], [-0.97, 5.42, 26.84], [-1.01, 7.04, 26.81], [-0.48, 2.05, 26.92], [4.64, 11.78, 27.14], [3.83, 13.88, 27.43], [-0.1, 8.82, 27.79], [2.02, 12.68, 27.61], [-5.08, 7.28, 28.12], [-1.22, 4.74, 28.31], [2.92, 10.74, 28.21], [1.15, 16.94, 28.36], [-4.35, 8.61, 28.66], [0.09, 12.91, 28.64], [-4.56, 5.92, 28.87], [0.73, 10.54, 28.87], [-5.56, 10.14, 40.83], [-4.09, 13.05, 40.45], [1.53, 2.34, 38.57], [3.0, 5.17, 38.08], [-4.36, 12.48, 36.05], [-6.96, 10.58, 35.64], [2.68, 4.71, 33.63], [-5.03, 11.19, 32.96], [-7.39, 10.01, 30.99], [2.84, 3.93, 30.59], [-1.64, 14.91, 40.83], [-0.17, 17.82, 40.45], [5.45, 7.11, 38.57], [6.92, 9.95, 38.08], [-0.44, 17.25, 36.05], [-3.03, 15.35, 35.64], [6.63, 9.69, 33.61], [-1.0, 16.13, 33.26], [-2.44, 15.02, 30.33], [6.17, 8.34, 30.94], [3.42, 6.56, 40.83], [4.89, 9.47, 40.45], [2.46, 8.3, 38.57], [3.92, 11.14, 38.08], [4.62, 8.9, 36.05], [2.02, 7.0, 35.64], [3.65, 10.59, 33.69], [4.03, 7.29, 32.97], [1.25, 6.56, 30.8], [3.35, 9.29, 30.96], [-0.51, 1.79, 40.83], [0.97, 4.7, 40.45], [-1.46, 3.53, 38.57], [0.0, 6.37, 38.08], [0.7, 4.12, 36.05], [5.95, 11.77, 35.64], [-0.18, 5.96, 33.6], [0.21, 3.07, 32.68], [5.58, 11.48, 31.22], [-1.38, 4.94, 30.56], [0.42, 7.76, 40.83], [1.9, 10.66, 40.45], [-0.54, 9.49, 38.57], [0.93, 12.33, 38.08], [1.62, 10.09, 36.05], [-0.97, 8.19, 35.64], [0.7, 11.8, 33.75], [1.18, 8.66, 33.18], [-1.31, 7.84, 31.43], [0.35, 10.54, 30.86], [4.34, 12.53, 40.83], [-2.02, 5.89, 40.45], [3.38, 14.27, 38.57], [-2.99, 7.56, 38.08], [-2.3, 5.32, 36.05], [2.95, 12.96, 35.64], [-3.24, 7.19, 33.66], [-2.79, 4.09, 33.27], [2.76, 12.49, 31.45], [-4.14, 5.93, 30.95], [-2.57, 8.95, 40.83], [-1.1, 11.85, 40.45], [-3.53, 10.69, 38.57], [-2.06, 13.53, 38.08], [-1.37, 11.28, 36.05], [-3.96, 9.38, 35.64], [-2.48, 13.26, 33.58], [-2.0, 10.14, 33.27], [-4.04, 8.92, 31.06], [-2.68, 11.86, 30.95], [1.35, 13.72, 40.83], [-5.02, 7.08, 40.45], [0.39, 15.46, 38.57], [-5.98, 8.75, 38.08], [-5.29, 6.51, 36.05], [-0.04, 14.16, 35.64], [-6.22, 8.28, 33.35], [2.0, 14.8, 33.37], [-0.1, 13.57, 31.64], [0.65, 16.37, 30.4]], "largest_force_eV_per_A": 0.02}, "notes_on_the_results": {"warnings": ["Y₂SiO₅'s bare levels, and so the dipole, are those of its partly filled plane, and may be far from a real surface's. So may the line-up, where the crystals hardly bond."]}, "run_times": ["structure search with the learned potential PET-MAD and D3 (336 atoms): 1,325 s on 16 vCPUs (AMD EPYC).", "r²SCAN+rVV10 potentials and edges of a bulk crystal in our DFT code (32 atoms): 22 s on 16 vCPUs (Intel Xeon).", "HSE06 band edges of a bulk crystal in our DFT code (32 atoms): 7 s on 60 vCPUs (AMD EPYC).", "r²SCAN+rVV10 relaxation of a slab in our DFT code, 4 runs (80 to 336 atoms): 157 to 3,650 s each on 16 vCPUs (AMD EPYC, Intel Xeon).", "r²SCAN+rVV10 single point of a slab in our DFT code, 3 runs (80 to 336 atoms): 64 to 445 s each on 16 vCPUs (AMD EPYC, Intel Xeon)."]}